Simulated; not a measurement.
{"series": "The (010) films of NiSi (MnP type)", "what_changes": "the thickness", "about": "These values are gathered from the members' own records, and the series may have further members that aren't given here. A pair of members is compared in the methods that have both. The methods disagree on it if two put it in opposite orders, each by more than any stated margin, and it's otherwise too close to tell if one is within that margin. Signs are counted likewise. A percentage is null where the mean size is within the margin. Agreement between methods doesn't show that they're right.", "quantities": [{"quantity": "the ballistic conductance per area along [100], in 1/(fΩ m²)", "methods_and_checks": ["Plane-wave DFT in VASP, for perfect, free-standing cuts through the crystal, relaxed in r²SCAN in their shortest repeat, and scaled to each other method's lattice. Sizes are nominal. The ballistic conductance counts the open channels at 300 K, and isn't a resistivity. It hasn't been checked against measurements."], "members": [{"member": "0.17 nm, of Ni2Si2", "note": "As cut, this single layer is a row of separate chains, rather than a bonded sheet. An atom moved by 0.7 Å from the ideal cut, so this has partly rebuilt itself, and may no longer have the named faces or the crystal's packing.", "r²SCAN": 0.884, "PBEsol": 0.999, "RPBE": 0.829}, {"member": "0.50 nm, of Ni6Si6", "r²SCAN": 0.593, "PBEsol": 0.6, "RPBE": 0.555}, {"member": "0.67 nm, of Ni8Si8", "r²SCAN": 0.705, "PBEsol": 0.712, "RPBE": 0.673}, {"member": "0.83 nm, of Ni10Si10", "r²SCAN": 0.527, "PBEsol": 0.537, "RPBE": 0.505}, {"member": "1.17 nm, of Ni14Si14", "r²SCAN": 0.597, "PBEsol": 0.6, "RPBE": 0.583}, {"member": "1.34 nm, of Ni16Si16", "r²SCAN": 0.598, "PBEsol": 0.601, "RPBE": 0.587}, {"member": "1.84 nm, of Ni22Si22", "r²SCAN": 0.61, "PBEsol": 0.614, "RPBE": 0.591}, {"member": "2.34 nm, of Ni28Si28", "r²SCAN": 0.564, "PBEsol": 0.564, "RPBE": 0.537}, {"member": "3.00 nm, of Ni36Si36", "r²SCAN": 0.577, "PBEsol": 0.578, "RPBE": 0.553}], "agreement": {"margin": 0.02, "all methods": {"on_each_member's_sign": {"agree": 9, "disagree": 0}, "on_each_pair's_order": {"agree": 26, "disagree": 0, "too_close_to_tell": 10}}, "PBEsol against r²SCAN": {"on_each_member's_sign": {"agree": 9, "disagree": 0}, "on_each_pair's_order": {"agree": 27, "disagree": 0, "too_close_to_tell": 9}, "mean_difference": 0.0167, "mean_absolute_difference_as_percent_of_the_mean_size": 2.7, "mean_absolute_difference_in_changes_between_members_as_percent_of_their_mean_size": 26.0}, "RPBE against r²SCAN": {"on_each_member's_sign": {"agree": 9, "disagree": 0}, "on_each_pair's_order": {"agree": 26, "disagree": 0, "too_close_to_tell": 10}, "mean_difference": -0.0269, "mean_absolute_difference_as_percent_of_the_mean_size": 4.3, "mean_absolute_difference_in_changes_between_members_as_percent_of_their_mean_size": 14.5}}}, {"quantity": "the ballistic conductance per area along [001], in 1/(fΩ m²)", "methods_and_checks": ["Plane-wave DFT in VASP, for perfect, free-standing cuts through the crystal, relaxed in r²SCAN in their shortest repeat, and scaled to each other method's lattice. Sizes are nominal. The ballistic conductance counts the open channels at 300 K, and isn't a resistivity. It hasn't been checked against measurements."], "members": [{"member": "0.17 nm, of Ni2Si2", "note": "As cut, this single layer is a row of separate chains, rather than a bonded sheet. An atom moved by 0.7 Å from the ideal cut, so this has partly rebuilt itself, and may no longer have the named faces or the crystal's packing.", "r²SCAN": 0.919, "PBEsol": 1.01, "RPBE": 0.82}, {"member": "0.50 nm, of Ni6Si6", "r²SCAN": 0.705, "PBEsol": 0.728, "RPBE": 0.693}, {"member": "0.67 nm, of Ni8Si8", "r²SCAN": 0.499, "PBEsol": 0.504, "RPBE": 0.485}, {"member": "0.83 nm, of Ni10Si10", "r²SCAN": 0.394, "PBEsol": 0.408, "RPBE": 0.403}, {"member": "1.17 nm, of Ni14Si14", "r²SCAN": 0.446, "PBEsol": 0.457, "RPBE": 0.444}, {"member": "1.34 nm, of Ni16Si16", "r²SCAN": 0.493, "PBEsol": 0.495, "RPBE": 0.441}, {"member": "1.84 nm, of Ni22Si22", "r²SCAN": 0.44, "PBEsol": 0.462, "RPBE": 0.421}, {"member": "2.34 nm, of Ni28Si28", "r²SCAN": 0.416, "PBEsol": 0.422, "RPBE": 0.408}, {"member": "3.00 nm, of Ni36Si36", "r²SCAN": 0.416, "PBEsol": 0.424, "RPBE": 0.394}], "agreement": {"margin": 0.02, "all methods": {"on_each_member's_sign": {"agree": 9, "disagree": 0}, "on_each_pair's_order": {"agree": 27, "disagree": 0, "too_close_to_tell": 9}}, "PBEsol against r²SCAN": {"on_each_member's_sign": {"agree": 9, "disagree": 0}, "on_each_pair's_order": {"agree": 31, "disagree": 0, "too_close_to_tell": 5}, "mean_difference": 0.0202, "mean_absolute_difference_as_percent_of_the_mean_size": 3.8, "mean_absolute_difference_in_changes_between_members_as_percent_of_their_mean_size": 14.1}, "RPBE against r²SCAN": {"on_each_member's_sign": {"agree": 9, "disagree": 0}, "on_each_pair's_order": {"agree": 27, "disagree": 0, "too_close_to_tell": 9}, "mean_difference": -0.0243, "mean_absolute_difference_as_percent_of_the_mean_size": 5.0, "mean_absolute_difference_in_changes_between_members_as_percent_of_their_mean_size": 19.4}}}, {"quantity": "the excess energy over the bulk and any surplus element, for the nominal surface, as a mean of both faces, in J/m²", "methods_and_checks": ["Plane-wave DFT in VASP, for perfect, free-standing cuts through the crystal, relaxed in r²SCAN in their shortest repeat, and scaled to each other method's lattice. Sizes are nominal. The ballistic conductance counts the open channels at 300 K, and isn't a resistivity. It hasn't been checked against measurements."], "members": [{"member": "0.17 nm, of Ni2Si2", "note": "As cut, this single layer is a row of separate chains, rather than a bonded sheet. An atom moved by 0.7 Å from the ideal cut, so this has partly rebuilt itself, and may no longer have the named faces or the crystal's packing.", "r²SCAN": 2.18, "PBEsol": 2.28, "RPBE": 1.77}, {"member": "0.50 nm, of Ni6Si6", "r²SCAN": 1.97, "PBEsol": 2.1, "RPBE": 1.59}, {"member": "0.67 nm, of Ni8Si8", "r²SCAN": 2.02, "PBEsol": 2.14, "RPBE": 1.65}, {"member": "0.83 nm, of Ni10Si10", "r²SCAN": 2.02, "PBEsol": 2.15, "RPBE": 1.65}, {"member": "1.17 nm, of Ni14Si14", "r²SCAN": 2.01, "PBEsol": 2.14, "RPBE": 1.64}, {"member": "1.34 nm, of Ni16Si16", "r²SCAN": 2.02, "PBEsol": 2.14, "RPBE": 1.64}, {"member": "1.84 nm, of Ni22Si22", "r²SCAN": 2.02, "PBEsol": 2.14, "RPBE": 1.64}, {"member": "2.34 nm, of Ni28Si28", "r²SCAN": 2.01, "PBEsol": 2.14, "RPBE": 1.64}, {"member": "3.00 nm, of Ni36Si36", "r²SCAN": 2.01, "PBEsol": 2.14, "RPBE": 1.64}], "agreement": {"margin": 0.03, "all methods": {"on_each_member's_sign": {"agree": 9, "disagree": 0}, "on_each_pair's_order": {"agree": 15, "disagree": 0, "too_close_to_tell": 21}}, "PBEsol against r²SCAN": {"on_each_member's_sign": {"agree": 9, "disagree": 0}, "on_each_pair's_order": {"agree": 15, "disagree": 0, "too_close_to_tell": 21}, "mean_difference": 0.123, "mean_absolute_difference_as_percent_of_the_mean_size": 6.1, "mean_absolute_difference_in_changes_between_members_as_percent_of_their_mean_size": 20.0}, "RPBE against r²SCAN": {"on_each_member's_sign": {"agree": 9, "disagree": 0}, "on_each_pair's_order": {"agree": 15, "disagree": 0, "too_close_to_tell": 21}, "mean_difference": -0.378, "mean_absolute_difference_as_percent_of_the_mean_size": 18.6, "mean_absolute_difference_in_changes_between_members_as_percent_of_their_mean_size": 24.4}}}]}